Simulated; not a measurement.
{"formula": "FrCuCrTe3", "space_group": "P2_1/m", "property": "magnetic ground state among collinear orders", "method": {"name": "r²SCAN+rVV10", "program": "dft", "known_error": "On metals of V to Ni other than oxides and halides in our tests, it told rightly whether a magnet has a net moment or is an antiferromagnet in 82 of 96, made strong magnets' net moments 14% too large on average, and gave moments to 13 of 22 that have no magnetic order."}, "notes": ["The moments are spins alone, and a site's is that within a sphere whose radius is about 0.4 of its atom's shortest bond.", "A label such as Te1 counts that element's sites, in the structure's order.", "The values with spin–orbit coupling rest on a further run, with no atom moved and the spins started along c. All the others leave it out.", "The polarisation is averaged over about 0.1 eV.", "Moments that are too large can reverse the polarisation's sign, as they do in iron.", "Nearly all the compounds of Fr from which the hull is built are copies of like elements' compounds, so a missing competing phase is likelier than usual.", "In our tests, without rVV10, r²SCAN made most magnetic metals' net moments too large, a few by over half. A weak moment can be several times too large, and even a large one may not be real."], "caution": "Some of these results are doubtful; see the notes after them.", "values": {"magnetic_order": "ferromagnetic", "kind_of_order_is_decided_in_this_method": false, "net_moment_μB_per_formula_unit": 2.63, "magnetisation_T": 0.16, "site_moments_μB": {"Cu": -0.06, "Cr": 3.08, "Te1": -0.17, "Te2": -0.07, "Te3": -0.1}, "spin_polarisation_at_fermi_level_percent": 33, "with_spin_orbit": {"sizes_of_spin_moments_μB": {"Cr": 3.09, "Te": {"from": 0.07, "to": 0.17}}, "net_spin_moment_μB_per_formula_unit": 2.7}, "without_it_on_the_same_k_points": {"sizes_of_spin_moments_μB": {"Cr": 3.09, "Te": {"from": 0.07, "to": 0.17}}, "net_spin_moment_μB_per_formula_unit": 2.69}, "list_of_orders": [{"order": "parallel spins", "energy_meV_per_magnetic_atom": 0}, {"order": "spins opposed in none of the Cr–Cr pairs at 4.01 Å, none at 7.45 Å and all at 8.69 Å", "energy_meV_per_magnetic_atom": 1.0}, {"order": "spins opposed in none of the Cr–Cr pairs at 4.01 Å, all at 7.45 Å and all at 8.69 Å", "energy_meV_per_magnetic_atom": 11.1}, {"order": "spins opposed in none of the Cr–Cr pairs at 4.01 Å, all at 7.45 Å and none at 8.69 Å", "energy_meV_per_magnetic_atom": 12.9}, {"order": "spins opposed in all of the Cr–Cr pairs at 4.01 Å, none at 7.45 Å and none at 8.69 Å", "energy_meV_per_magnetic_atom": 41}]}, "structure": {"cell": {"a": 9.877, "b": 4.022, "c": 10.599, "beta": 116.56}, "sites": [["Fr", "2e", 0.0239, 0.25, 0.2586], ["Cu", "2e", 0.5168, 0.25, 0.5901], ["Cr", "2e", 0.4752, 0.25, 0.1518], ["Te", "2e", 0.3433, 0.25, 0.8641], ["Te", "2e", 0.6617, 0.25, 0.4381], ["Te", "2e", 0.7157, 0.25, 0.8521]], "relaxed_in": "r²SCAN+rVV10", "starting_structure": "a guess, made by putting other elements into another crystal's structure, with its cell estimated from like compounds, by learned potentials and a fit to DFT's volumes"}, "ground_state": {"method": "r²SCAN+rVV10", "program": "dft", "energy_above_hull_meV_per_atom": 9}, "notes_on_the_results": {"notes": ["By their coarse meshes of k-points, the list's energies can be several meV off.", "The magnetic order is undecided, since the lowest states are too close to rank with confidence. One of them has opposed spins and no net moment, and the values are for another.", "This is the lowest state found from ten collinear starts. The list's distances and energies, per Cr, are from rougher runs with fewer k-points, on the structure relaxed from parallel spins. With the full k-points, and relaxed only where that promised a gain, the best other state lies 1.1 meV per Cr higher. The list leaves out further states, from +29 up."]}}